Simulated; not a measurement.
{"material": "amorphous H₃₈C₃₁Si₃₁ at 1.929 g/cm³", "nominal_atomic_percent": {"C": 31.0, "H": 38.0, "Si": 31.0}, "how_its_cells_were_made": "Learned potentials (NEPs) cooled 6 melts of about 137 atoms (starting temperature 3500 to 3700 K) at 7.7 to 8.2 K/ps, at the stated density. Of several coolings of each, the amorphous one of lowest energy was annealed by the learned potential PET-MAD. The amorphous ones were 2 from the NEP fitted to PBEsol. VASP, in r²SCAN+rVV10 without spin, then relaxed each glass's atoms at 0 K. Springs hindered gas molecules from forming while it was hot. The density is an input. So fast a quench leaves far more dangling bonds than a real film has, and the composition may really crystallise or unmix.", "caution": "Some of these results are doubtful; see the notes after them.", "remarks": ["Some of these results are doubtful; see the notes after them."], "no_result": "Its thermal conductivity was to be calculated by the theory of Allen and Feldman, in r²SCAN+rVV10 by our DFT code. Our mean needs 3 amorphous cells with a value, and it had 2.", "notes_on_the_results": {"caution": ["Some or all of this glass's cells have partly unmixed, into domains about as wide as a cell. So the values can depend on the cell's size, and needn't be a uniform glass's."], "remarks": ["4 of the 6 melts ended with crystallites or stacked layers, and are left out.", "The cells together hold free molecules, which a real film might lose: 1 H4Si."]}, "run_times": ["r²SCAN+rVV10 relaxation, perturbation theory with a field and Allen–Feldman sums in our DFT code, 2 runs (136 to 138 atoms): 1,581 to 1,733 s each on 16 vCPUs (AMD EPYC)."]}